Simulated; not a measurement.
{"property": "structure and energy of a dislocation's core", "host": "ZnO", "host_structure": "wurtzite", "dislocation": "threading screw (c-type) dislocation", "burgers_vector": "[0001], 5.21 Å long", "line": "[0001]", "form": "another bonding, which relaxed from the start 'double 6 ring, with bonds between like atoms' (rings as seen along the line)", "series": "The threading screw (c-type) dislocation by host and by form, and the dislocations of ZnO.", "cell": "A periodic cell of 672 atoms, 10.4 Å long along the line, has two straight dislocations of opposite sign. Each lies 19 Å from the nearest other, and the cell was strained to cancel its mean stress, except along the line.", "method": "Plane-wave PAW DFT, at 0 K, with no vibrations or spin–orbit coupling. Every run has a cutoff of 330 eV (the middle of its fade, and below the program's default for many elements) and Gaussian smearing of 0.01 eV. r²SCAN relaxed the structures, at its own lattice. The values in HSE06 and a dielectric-dependent r²SCAN hybrid (23.0% exact exchange, which is 1/ε∞ in r²SCAN) are single points on those. Each supercell's energy follows the DFT code's search for lower electronic states, magnetic ones included. Forces are under 0.005 eV/Å on a 1×1×1 k-mesh that is shifted by a quarter step. The final energies and bands are on Γ-centred meshes, of 1×1×4 in r²SCAN, and 1×1×2 in HSE06 and the dielectric-dependent r²SCAN hybrid.", "search": "Classical potentials, fitted to other crystals of this sort or to this one, relaxed 2378 starts from elasticity, some after heating. DFT relaxed 4 of their low or well-known forms. It also relaxed 2 from further searches in this crystal or its relatives, by DFT or with a potential's help. The learned potential PET-MAD then relaxed 320 random leaps from the lowest, and DFT relaxed 1 of its other forms. Only neutral, stoichiometric cells of this period were tried.", "definition": "Energies are for each Å of one dislocation, as the mean of the two. The excess is over the same atoms in the perfect crystal, and depends on this cell. The core's energy is that less the array's anisotropic elastic energy, such that a lone dipole of width d along x has 2 E_core + 2 K ln(d/b). So it depends on the choice of b as the core's radius. The excess volume is the cell's over the crystal's for the same atoms, at the crystal's length along the line. Forms are compared by the core's energy, with r²SCAN's elastic energies in every method.", "known_errors": "This kind of calculation missed its check against measurements. Only 4 of 11 HSE06 level depths were within a factor of 1.5 (median error 61%), and those of partials in CdTe, ZnSe and GaN, which charge each other in these cells, were 680–850% too deep. r²SCAN matched 9 of 11 imaged forms, no better than guessing, missing AlN's edge and GaN's mixed core. Two spacings in CdTe were 1% and 11% too wide. Energies and bond lengths are unchecked. For the lowest forms of 12 partials and Lomer dislocations, a cell with 1.8 times the atoms changed the core's energy by 0.005 eV/Å (2%) on average, and the array's HSE06 gap by 0.05 eV (5%). Split and metallic cores can change several times as much. In 19 random cases, twice as many leaps from another seed found a lower form twice, by up to 0.015 eV/Å (4%), and once missed the first search's, by 0.07 eV/Å (12%). In 58 tests of r²SCAN, PBEsol and RPBE on small cells, these settings gave forces within 0.5% of those at 600 eV with the default cores.", "doubts": ["Some of these results are doubtful; see the notes after them."], "excess_energy_eV_per_ang": {"r²SCAN": 1.748, "HSE06": 1.905, "dielectric-dependent r²SCAN hybrid": 1.929}, "agreement": "They span 0.181 eV/Å, or 10% of their mean size.", "in_r²SCAN": {"core_energy_eV_per_ang": 1.383, "elastic_energy_eV_per_ang": 0.365, "prefactor_K_eV_per_ang": 0.518, "excess_volume_ang3_per_ang": -2.1, "crystal": {"lattice_ang": {"a": 3.235, "c": 5.211}, "stiffness_GPa": {"C11": 211, "C12": 129, "C13": 113, "C33": 221, "C44": 38}}}, "forms": {"energy_over_r²SCAN's_lowest_form_eV_per_ang": {"a bonding from a further search": {"r²SCAN": 0.0, "HSE06": 0.0, "dielectric-dependent r²SCAN hybrid": 0.0}, "another bonding, which relaxed from the start 'double 6 ring, with bonds between like atoms' (rings as seen along the line)": {"r²SCAN": 0.058, "HSE06": 0.065, "dielectric-dependent r²SCAN hybrid": 0.071}, "another bonding, which relaxed from the start 'single 6 ring' (rings as seen along the line)": {"r²SCAN": 0.14, "HSE06": 0.126, "dielectric-dependent r²SCAN hybrid": 0.154}}, "agreement": "No method puts another form more than 0.005 eV/Å below r²SCAN's lowest.", "starts_that_gave_no_form_of_their_own": {"double 6 ring, with its middle columns unbonded": "It became like the form: another bonding, which relaxed from the start 'double 6 ring, with bonds between like atoms' (rings as seen along the line)."}}, "Kohn_Sham_levels": {"about": "In eV above the perfect crystal's valence edge, as the potential at the atoms farthest from the cores places it, and at the mesh's k-points. They include the shifts from the array's strain. Where has_gap is false, bands overlap or are partly filled. bands has up to four filled and four empty ones that reach into the gap (in a magnetic cell each is one spin's), each as its lowest and highest level, its filling, and at its end nearest mid-gap its shares within 2.3 bonds of each core (where an even spread gives 0.08).", "r²SCAN": {"crystal's_gap": 1.26, "highest_filled_level": 0.28, "lowest_empty_level": 1.16, "has_gap": true}, "HSE06": {"crystal's_gap": 2.54, "highest_filled_level": 0.37, "lowest_empty_level": 2.4, "has_gap": true, "bands": [[0.31, 0.32, 1.0, 0.92, 0.03], [0.31, 0.32, 1.0, 0.92, 0.03], [0.33, 0.36, 1.0, 0.91, 0.02], [0.33, 0.37, 1.0, 0.02, 0.91], [2.4, 3.43, 0.0, 0.14, 0.14]]}, "dielectric-dependent r²SCAN hybrid": {"crystal's_gap": 3.36, "highest_filled_level": 0.35, "lowest_empty_level": 3.22, "has_gap": true}}, "structure_in_r²SCAN": {"about": "z is along the line, and y normal to {1-100}. The atoms nearest to a core are given as element, x, y and z in Å from its middle, and Löwdin charge in e (less the cell's mean). Atoms count as bonded within 1.2 times the crystal's bond, and like ones that share no unlike neighbour within 1.22 times their covalent radii's sum and 1.4 bonds (1.5 if both lack a neighbour).", "cell_ang": [[17.76, -19.55, 2.61], [20.97, 19.55, -2.61], [0.0, 0.0, 10.42]], "one of the two cores": {"period_ang": 5.21, "in_10.42_ang_of_line": {"rings_of_3_4_5_or_7_atoms": {"7": 12}, "atoms_without_their_four_usual_neighbours": {"O bonded to 3 Zn": 4, "Zn bonded to 3 O and 1 Zn": 4}}, "shortest_and_longest_bonds_ang": {"Zn–O": [1.86, 2.05], "Zn–Zn": [2.89, 2.89]}, "least_and_greatest_bond_angle_deg": [85, 132], "least_and_greatest_Voronoi_volume_percent_over_the_crystal's": [-3.6, 10.0], "atoms": ["O -1.23 0.55 6.69 -1.33", "O 1.23 -0.55 1.48 -1.33", "O -1.23 0.55 1.47 -1.33", "O 1.23 -0.55 6.69 -1.33", "Zn -1.23 0.75 10.05 1.29", "Zn -1.23 0.75 4.84 1.29", "Zn 1.23 -0.75 4.84 1.29", "Zn 1.24 -0.75 10.05 1.29", "O -0.91 2.25 3.72 -1.32", "O -0.91 2.25 8.93 -1.32", "O 0.91 -2.25 8.93 -1.32", "O 0.91 -2.25 3.72 -1.32", "Zn -2.45 -0.43 7.78 1.35", "Zn -2.45 -0.43 2.57 1.35", "Zn 2.45 0.44 2.57 1.35", "Zn 2.45 0.44 7.78 1.35", "Zn -0.76 2.37 6.93 1.35", "Zn 0.76 -2.37 1.72 1.35", "Zn -0.76 2.37 1.72 1.35", "Zn 0.76 -2.37 6.93 1.35", "O -2.54 -0.62 4.55 -1.33", "O -2.55 -0.62 9.76 -1.33", "O 2.55 0.62 9.76 -1.33", "O 2.55 0.62 4.55 -1.33", "Zn -2.39 -2.25 0.57 1.34", "Zn -2.39 -2.25 5.78 1.34", "O -0.65 -3.21 0.55 -1.33", "O -0.65 -3.21 5.76 -1.33", "Zn -0.86 -3.17 8.97 1.34", "Zn -0.86 -3.17 3.76 1.34", "Zn 2.39 2.25 0.57 1.34", "Zn 2.39 2.25 5.78 1.34", "O 0.65 3.21 5.76 -1.33", "O 0.65 3.21 0.55 -1.33", "Zn 0.86 3.17 8.97 1.34", "Zn 0.86 3.17 3.76 1.34", "O -2.32 -2.42 2.56 -1.33", "O -2.32 -2.42 7.77 -1.33", "O 2.32 2.42 2.56 -1.33", "O 2.32 2.42 7.77 -1.33"]}}, "notes_on_the_results": {"doubts": ["The double 6 ring is named for its start. It ended with no O–O bond, and its Zn–Zn pairs, at 2.89 Å, count as bonds only by their distance."]}, "run_times": ["r²SCAN relaxations of a clean dipole's atoms and cell, in the DFT code, 3 runs (672 atoms): 50 to 69 s each on one H200.", "r²SCAN single point of a clean dipole, with a search for lower electronic states, in the DFT code (672 atoms): 53 s on one H100.", "HSE06 single point of a clean dipole, with a search for lower electronic states, in the DFT code (672 atoms): 79 s on one H200.", "dielectric-dependent r²SCAN hybrid single point of a clean dipole, with a search for lower electronic states, in the DFT code (672 atoms): 107 s on one H200.", "a search for other forms of the cores, with the learned potential PET-MAD, 2 runs (672 atoms): 1,122 to 1,339 s each on 16 vCPUs (AMD EPYC).", "r²SCAN single point of the perfect supercell, with a search for lower electronic states, in the DFT code (672 atoms): 31 s on one H200.", "HSE06 single point of the perfect supercell, with a search for lower electronic states, in the DFT code (672 atoms): 59 s on one H200.", "dielectric-dependent r²SCAN hybrid single point of the perfect supercell, with a search for lower electronic states, in the DFT code (672 atoms): 77 s on one H200.", "r²SCAN relaxations of a clean dipole's atoms and cell, in the DFT code, 2 runs (672 atoms): 53 to 81 s each on one H100."]}